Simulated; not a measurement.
{"property": "nucleation of a metal on a surface: a small cluster, flat against heaped", "metal": "Ru", "atoms": 6, "substrate": "θ-TaN(0001), with a full layer of NH in the places of the next N", "series": ["Ru clusters on θ-TaN(0001), with a full layer of NH in the places of the next N, by the number of atoms", "Clusters of 6 atoms on θ-TaN(0001), with a full layer of NH in the places of the next N, by the metal", "Clusters of 6 Ru atoms, by the substrate"], "slab": "The slab was cut from the bulk crystal, with 7 atomic layers, and Ta outermost on both sides before its top was covered. The lowest 3 are held at the bulk's places. Its cell has 108 atoms. θ-TaN has the structure of WC, and isn't the usual hexagonal phase, ε. Barrier films are mostly cubic or amorphous. The full, ordered layer is an idealised ending.", "method": "Plane-wave PAW DFT, with a dipole correction, a 3×3 k-mesh and 0.15 eV of Gaussian smearing, from which the energies are extrapolated to none. PBEsol (cutoff 510 eV) chose the structures. r²SCAN+rVV10 (510 eV) and RPBE (510 eV) relaxed those again wherever they give a value, with no wider search. All are on r²SCAN+rVV10's lattice. In the DFT code each final energy had a search for lower electronic states with collinear spins, which doesn't try every magnetic order. There is no spin–orbit, zero-point or thermal term, and no vibrations were calculated. The free atom is in each method's lowest state, which needn't be the real atom's.", "search": "The learned potentials PET-MAD-S v1.6.0 and PET-OMat-S v1.0.0 (with D3) and a third one relaxed 594 random, grown and altered starts, some of them as deep as the lone adatom, and any that split or came within 4.3 Å of its periodic image was dropped. PBEsol at 450 eV on a 2×2 k-mesh shifted off Γ began to relax 26 of their low structures, and went on with 10, of which 3 had the full settings. A potential also chose some of the relaxations' steps, but every structure here ends on DFT's own forces (at most 0.06 eV/Å, or 0.08 in the other relaxed methods).", "definitions": "A cluster is heaped if an atom sits on top of others, or stands over 1.2 Å above one and clearly further from the slab, so an upright one counts. Any other is called flat, and can be tilted, puckered or even three-dimensional. Either may be a saddle. One under which a bond of the slab has parted counts apart, as reacted. Reactions, alloying and defects weren't searched for. But for their difference, the energies are of the lower of flat and heaped, and a positive binding is a gain.", "known_errors": "This method missed our own marks against measurements. In r²SCAN+rVV10, dimers' binding on metals had a median error of 47% (0.09 eV; always guessing the measured median gives 34%), too strong in 6 of 14, with the right sign in 10 of 11 changes over 0.1 eV. Lone atoms' binding, nearly all on metals, had a median error of 26% (0.53 eV; always guessing the measured median gives 15%), too strong in 21 of 26, with the right sign in 48 of 62 changes over 0.1 eV. Whether the flat cluster of six is the lower gave the observed wetting in 50 of 59 pairs, and wrongly said 'wets' in 9 and 'does not wet' in 0, while guessing that metals alone are wetted gets 50. No nitride, silica or passivated face was among these. A search of twice the effort from another seed, on 25 random pairs of this sort, ended over 0.1 eV lower for 8 of 129 structures and as much higher for 1 (by at most 1.2 eV, or 11% of that one's binding against free atoms). It found 6 forms that the first hadn't, and missed 3. With a denser mesh (and a metal one layer thicker) or a wider sheet, the binding per atom of 12 clusters of four against free atoms moved by at most 0.09 eV (2%). Heaped less flat moved by at most 0.11 eV (10% of its mean size), but for one case whose new search missed the lowest heap, by 2.0 eV.", "doubts": ["Some of these results are doubtful; see the notes after them."], "energies_eV": {"binding per atom, against lone adatoms": {"PBEsol": 1.23, "r²SCAN+rVV10": 1.32, "RPBE": 1.66}, "binding of the last atom, against a lone adatom": {"PBEsol": 1.25}, "energy per atom over the bulk metal": {"PBEsol": 2.87, "r²SCAN+rVV10": 2.83, "RPBE": 2.51}, "binding per atom, against free atoms": {"PBEsol": 4.9, "r²SCAN+rVV10": 3.84, "RPBE": 3.47}, "binding against two clusters, of 4 and 2 atoms": {"PBEsol": 3.52, "r²SCAN+rVV10": 3.48, "RPBE": 3.86}, "binding against two clusters, of 3 and 3 atoms": {"PBEsol": 2.72, "RPBE": 4.28}}, "agreement_on_the_sign": {"binding per atom, against lone adatoms": "all 3 methods agree"}, "forms_not_found": {"flat": "Of the flat structures that PBEsol followed, 3 became heaped, 1 reacted with the surface and 1 came too near its periodic image."}, "reacted_over_the_lowest_intact_in_PBEsol_eV": -2.51, "structures_in_PBEsol": {"surface_cell_ang": [[10.15, 0.0], [-5.07, 8.79]], "heaped": {"shape": "three-dimensional", "raised_atoms": 4, "distances_between_neighbours_ang": [2.22, 2.27, 2.28, 2.34, 2.35, 2.36, 2.37, 2.37, 2.39, 3.24, 3.26, 3.27, 3.28, 3.28, 3.28], "each_atom's_nearest_in_the_slab_ang": ["N 2.14, H 2.19, H 2.32, H 2.35, N 2.37, N 2.45", "H 2.32, H 2.48", "H 2.95, H 3.02", "H 4.02", "H 2.36, H 2.49", "N 2.14, H 2.19, H 2.34, N 2.34, H 2.36"], "heights_over_the_clean_slab's_highest_atom_but_H_ang": [1.62, 2.82, 3.37, 4.56, 2.85, 1.63], "largest_move_of_a_slab_atom_but_H_ang": 0.07, "bader_charge_e": 0.65, "atoms'_Hirshfeld_moments_muB": [0.1, 0.2, 0.0, 0.0, 0.2, 0.1], "moment_of_the_cell_muB": 0.6, "work_function_eV": 3.46, "binding_within_the_cluster_lifted_off_and_frozen_eV": 25.6, "binding_of_that_frozen_cluster_to_the_slab_eV": 3.79, "distance_to_its_periodic_image_ang": 7.3, "atoms_from_its_middle_ang": ["Ru -0.75 1.11 -1.19", "Ru -1.67 -0.59 0.02", "Ru 0.81 1.45 0.56", "Ru -0.11 -0.19 1.75", "Ru 0.38 -1.72 0.04", "Ru 1.34 -0.05 -1.18"], "nearest_slab_atoms_ang": ["N -0.11 -0.22 -2.74", "H 2.71 1.54 -1.77", "H 0.01 3.08 -1.77", "H -2.99 1.24 -1.76", "H -2.58 -1.80 -1.75", "H 2.58 -1.95 -1.75", "N 2.46 1.28 -2.75", "H -0.57 -1.03 -2.16", "H -0.22 -3.14 -1.75", "N -0.09 2.75 -2.76", "N -2.64 1.27 -2.74", "N 2.46 -1.68 -2.75", "Ta -0.95 1.28 -4.03", "Ta 1.61 -0.20 -4.02", "N -2.64 -1.68 -2.79", "N -0.10 -3.14 -2.79"]}, "reacted": {"shape": "three-dimensional", "distances_between_neighbours_ang": [2.37, 2.46, 2.46, 2.47, 2.48, 2.48, 2.48, 2.55, 2.74, 2.82], "each_atom's_nearest_in_the_slab_ang": ["H 1.88, H 1.95", "H 1.76, N 1.90, N 2.14", "N 1.94, N 2.04, H 2.07, N 2.18", "H 1.73, H 1.84, N 1.94", "H 1.90, N 1.90", "N 1.91, N 2.06, N 2.19"], "heights_over_the_clean_slab's_highest_atom_but_H_ang": [2.56, 1.47, 1.09, 1.59, 1.85, 1.05], "slab_bonds_parted": {"H–N": 3}, "largest_move_of_a_slab_atom_but_H_ang": 0.71, "bader_charge_e": 2.56, "atoms'_Hirshfeld_moments_muB": [0.0, 0.0, 0.0, 0.0, 0.0, 0.0], "moment_of_the_cell_muB": 0.0, "work_function_eV": 4.34, "distance_to_its_periodic_image_ang": 6.1, "atoms_from_its_middle_ang": ["Ru 0.15 -0.20 0.96", "Ru -2.15 -0.37 -0.13", "Ru -0.13 -2.18 -0.51", "Ru 1.25 1.80 -0.01", "Ru -1.10 1.81 0.25", "Ru 1.98 -0.87 -0.55"], "nearest_slab_atoms_ang": ["H 1.57 0.94 1.45", "H -1.34 -1.45 1.00", "H 0.22 2.97 0.97", "N -1.14 -0.95 -1.63", "N -1.08 2.00 -1.64", "N 1.58 0.70 -1.57", "N 1.71 -2.84 -1.09", "N -3.60 0.45 -1.48", "N -1.08 -3.89 -1.47", "H 1.38 3.91 -0.62", "N 3.98 -0.94 -1.46", "N 1.52 3.43 -1.53", "H -1.40 -4.30 -0.59", "H -4.09 1.06 -0.80", "H 4.51 -0.91 -0.58", "H 2.11 -3.51 -0.42", "H -3.65 -2.47 -0.55", "Ta 0.60 -0.88 -2.83", "H 4.00 1.99 -0.57", "Ta -1.93 0.55 -2.85", "Ta 0.60 2.00 -2.85", "N -3.63 -2.44 -1.58", "Ta -1.93 -2.44 -2.82", "Ta 3.21 0.52 -2.83", "Ta 0.65 -3.89 -2.77", "Ta 3.17 -2.44 -2.76", "H -3.66 3.37 -0.55", "H -0.93 4.84 -0.56", "N 4.05 1.99 -1.59"]}}, "lone_adatom": {"binding_against_the_free_atom_eV": {"PBEsol": 3.67, "r²SCAN+rVV10": 2.52, "RPBE": 1.81}, "in_PBEsol": {"each_atom's_nearest_in_the_slab_ang": ["N 1.92, N 1.92, N 1.92"], "heights_over_the_clean_slab's_highest_atom_but_H_ang": [0.68], "largest_move_of_a_slab_atom_but_H_ang": 0.3, "bader_charge_e": 0.35, "atoms'_Hirshfeld_moments_muB": [0.0], "moment_of_the_cell_muB": 0.0, "work_function_eV": 2.66}}, "free_atom's_unpaired_electrons": {"PBEsol": 4.0, "r²SCAN+rVV10": 4.0, "RPBE": 4.0}, "bulk_metal_cohesive_energy_eV": {"PBEsol": 7.77, "r²SCAN+rVV10": 6.67, "RPBE": 5.98}, "clean_slab_in_PBEsol": {"work_function_eV": 2.85}, "other_runs": "Those of the lone adatom, the clean slab and the other references are in this pair's record of two atoms, and each smaller cluster's in its own.", "notes_on_the_results": {"doubts": ["The lone adatom is only metastable. A separate search found one that stretches or opens a bond of the surface, and is more strongly bound by 0.61 eV in r²SCAN+rVV10 (20% of its binding) and 0.66 eV in RPBE (27% of its binding).", "With 2, 3, 4, 5 and 6 Ru a reacted structure lies lower in PBEsol, so the intact ones that the energies use are only metastable.", "The program questioned the state or energy of the flat cluster of 5 in r²SCAN+rVV10 (reoriented_spins), the heaped cluster in r²SCAN+rVV10 (lower_energy_magnetic_state, unconfirmed_state) and the clean slab in r²SCAN+rVV10 (lower_energy_magnetic_state).", "The clean slab is magnetic in r²SCAN+rVV10, which may be an artefact, and the energies there include whatever of that magnetism the metal quenches."]}, "run_times": ["relaxations with a learned potential, and not DFT, 4 runs (114 atoms): 1 to 45 s each on one shared H100.", "search for a cluster's structures on the learned potential PET-MAD-S v1.6.0 (114 atoms): 1,308 s on 8 vCPUs (AMD EPYC).", "search for a cluster's structures on the learned potential PET-OMat-S v1.0.0 (114 atoms): 1,502 s on 8 vCPUs (AMD EPYC).", "PBEsol points of a first look at a cluster, in the DFT code, 5 runs (114 atoms): 140 to 470 s each on 16 vCPUs (AMD EPYC, Intel Xeon).", "PBEsol points of a first look at a cluster (first steps chosen on PET-MAD-S v1.6.0, corrected to them), in the DFT code, 9 runs (114 atoms): 121 to 426 s each on 16 vCPUs (AMD EPYC, Intel Xeon).", "PBEsol points of a first look at a cluster (first steps chosen on PET-OMat-S v1.0.0, corrected to them), in the DFT code, 6 runs (114 atoms): 154 to 327 s each on 16 vCPUs (AMD EPYC, Intel Xeon).", "PBEsol points that relax a cluster (first steps chosen on PET-MAD-S v1.6.0, corrected to them), in the DFT code, 4 runs (114 atoms): 178 to 3,129 s each on 16 vCPUs (AMD EPYC, Intel Xeon).", "PBEsol points that relax a cluster (first steps chosen on PET-OMat-S v1.0.0, corrected to them), in the DFT code, 2 runs (114 atoms): 244 to 334 s each on 16 vCPUs (AMD EPYC).", "PBEsol points that relax a cluster, in the DFT code (114 atoms): 2,185 s on 16 vCPUs (Intel Xeon).", "PBEsol points that relax a cluster, with the search for lower states (first steps chosen on PET-MAD-S v1.6.0, corrected to them), in the DFT code, 2 runs (114 atoms): 411 to 690 s each on 32 vCPUs (AMD EPYC).", "search for a cluster's structures at the lone adatom's depth, on the learned potential PET-MAD-S v1.6.0, 3 runs (114 atoms): 218 to 421 s each on 16 vCPUs (AMD EPYC, Intel Xeon).", "search for a cluster's structures at the lone adatom's depth, on the learned potential PET-OMat-S v1.0.0, 3 runs (114 atoms): 116 to 285 s each on 16 vCPUs (AMD EPYC, Intel Xeon).", "PBEsol points of a first look at a cluster (first steps chosen on PET-MAD-S v1.6.0, corrected to them), in the DFT code, 2 runs (114 atoms): 23 to 24 s each on one H100.", "PBEsol points of a first look at a cluster (first steps chosen on PET-OMat-S v1.0.0, corrected to them), in the DFT code, 4 runs (114 atoms): 23 to 40 s each on one H100.", "PBEsol points that relax a cluster (first steps chosen on PET-OMat-S v1.0.0, corrected to them), in the DFT code (114 atoms): 35 s on one H100.", "PBEsol points that relax a cluster, with the search for lower states (first steps chosen on PET-OMat-S v1.0.0, corrected to them), in the DFT code (114 atoms): 59 s on one H100.", "r²SCAN+rVV10 points that relax a cluster, with the search for lower states (first steps chosen on PET-MAD-S v1.6.0, corrected to them), in the DFT code (114 atoms): 3,524 s on 32 vCPUs (AMD EPYC).", "RPBE points that relax a cluster, with the search for lower states (first steps chosen on PET-MAD-S v1.6.0, corrected to them), in the DFT code (114 atoms): 611 s on 32 vCPUs (AMD EPYC).", "PBEsol single points of a cluster lifted off its slab, with the search for lower states, in the DFT code (6 atoms): 108 s on 8 vCPUs (Intel Xeon)."]}